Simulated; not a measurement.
{"material": "amorphous Si₅₆Mg₂₅Al₁₀La₉ oxide", "family": "silicate, aluminate and oxynitride glasses", "design": {"Al": 10, "Mg": 25, "Sr": 0, "La": 9, "Y": 0, "Sc": 0, "Ta": 0, "Ti": 0, "nitrogen": 0}, "nominal_atomic_percent": {"Si": 21.09, "Mg": 9.42, "Al": 3.77, "La": 3.39, "O": 62.34}, "method": "One small cell of this glass, which a learned potential quenched from the melt. r²SCAN in the DFT code relaxed the atoms without spin, in a cell whose volume the potential had set, and HSE06 was run on the result. A gap lies between a cell's highest filled and lowest empty levels at Γ, so tail and defect states count. The formation energy is from the elements' crystals and O₂ and N₂ molecules, with no correction. The quench is many orders of magnitude faster than any real melt's, and the glass has no hydrogen or pores, so a deposited film may be denser or lighter. This composition may crystallise or unmix when it is really melted.", "check_against_measurements": "None of these values has been checked against measurements.", "atoms_in_the_cell": {"Al": 3, "La": 3, "Mg": 7, "O": 50, "Si": 17}, "shows_crystalline_order": false, "formation_energy_ev_per_atom": -3.018, "r2scan_gap_ev": 4.502, "hse06_gap_ev": 5.594, "relaxation": {"converged": true, "steps": 7, "energy_change_ev": -0.129, "largest_force_left_ev_per_angstrom": 0.064}, "structure_from_the_learned_potential": {"cubic_cell_side_angstrom": 10.307, "positions_angstrom": {"Al": [[2.04, 7.609, 9.529], [4.413, 8.875, 5.373], [3.068, 1.305, 0.897]], "La": [[3.237, 4.586, 1.039], [5.881, 1.575, 3.498], [7.538, 9.505, 6.329]], "Mg": [[1.073, 0.213, 6.312], [6.466, 5.21, 1.795], [2.044, 2.315, 8.611], [6.166, 7.673, 3.691], [0.193, 7.052, 1.089], [2.105, 1.571, 3.459], [7.101, 2.371, 6.617]], "O": [[3.632, 1.898, 7.505], [8.232, 4.62, 1.8], [6.563, 5.872, 4.183], [9.493, 10.063, 3.071], [1.53, 0.478, 1.756], [3.805, 2.588, 9.912], [8.164, 1.122, 4.917], [6.695, 1.57, 1.376], [4.268, 4.918, 5.154], [6.402, 3.333, 5.093], [10.067, 4.843, 3.727], [4.466, 0.312, 1.299], [3.201, 10.014, 6.045], [2.083, 5.887, 4.12], [5.08, 5.801, 7.93], [0.172, 6.525, 5.761], [0.958, 8.7, 0.186], [3.692, 1.807, 4.695], [5.547, 4.858, 0.036], [3.657, 7.81, 8.935], [2.157, 0.684, 9.743], [9.841, 0.557, 9.961], [6.732, 9.427, 0.425], [4.104, 7.518, 4.271], [8.228, 1.195, 7.793], [8.798, 7.212, 7.594], [0.553, 1.506, 7.684], [5.29, 8.23, 6.807], [1.578, 4.032, 9.333], [8.717, 8.054, 1.616], [1.055, 7.473, 8.112], [3.137, 6.829, 6.509], [5.593, 0.818, 9.236], [9.444, 3.067, 9.306], [2.902, 2.615, 2.06], [1.96, 6.411, 0.512], [6.223, 7.213, 1.788], [9.716, 5.712, 9.726], [8.056, 8.224, 4.29], [0.629, 1.194, 4.678], [5.696, 9.551, 4.395], [10.074, 9.089, 6.378], [0.338, 4.095, 1.268], [7.549, 7.201, 9.798], [5.242, 4.069, 2.848], [5.793, 3.247, 8.182], [9.408, 2.423, 2.941], [7.521, 5.025, 8.404], [5.653, 0.97, 6.379], [0.141, 7.452, 3.235]], "Si": [[7.239, 7.989, 0.844], [10.289, 7.607, 6.967], [5.956, 4.787, 8.804], [4.771, 2.089, 8.724], [8.424, 6.264, 8.852], [0.933, 0.004, 0.309], [9.545, 1.543, 8.656], [9.136, 8.509, 3.168], [3.396, 6.248, 5.006], [5.898, 0.483, 0.527], [0.113, 4.198, 9.942], [4.318, 7.185, 7.627], [9.488, 3.969, 2.463], [4.068, 1.136, 6.096], [5.672, 4.574, 4.365], [0.492, 6.163, 4.245], [9.48, 1.15, 3.957]]}}, "structure_relaxed_by_dft": {"cubic_cell_side_angstrom": 10.307, "positions_angstrom": {"Al": [[2.006, 7.595, 9.557], [4.402, 8.868, 5.409], [3.079, 1.316, 0.884]], "La": [[3.279, 4.592, 1.001], [5.942, 1.609, 3.428], [7.493, 9.536, 6.288]], "Mg": [[1.05, 0.218, 6.309], [6.483, 5.228, 1.865], [2.047, 2.322, 8.611], [6.128, 7.682, 3.684], [0.175, 7.069, 1.111], [2.099, 1.64, 3.442], [7.095, 2.414, 6.643]], "O": [[3.634, 1.932, 7.467], [8.241, 4.639, 1.845], [6.536, 5.865, 4.09], [9.528, 10.021, 3.058], [1.551, 0.506, 1.758], [3.809, 2.594, 9.883], [8.18, 1.062, 4.872], [6.765, 1.578, 1.31], [4.281, 4.906, 5.148], [6.46, 3.358, 5.088], [10.099, 4.785, 3.744], [4.508, 0.373, 1.303], [3.206, 10.04, 6.059], [2.079, 5.894, 4.161], [5.078, 5.794, 7.967], [0.143, 6.512, 5.77], [0.942, 8.718, 0.199], [3.711, 1.799, 4.651], [5.592, 4.849, 0.066], [3.633, 7.78, 8.984], [2.167, 0.684, 9.744], [9.851, 0.585, 9.967], [6.737, 9.432, 0.403], [4.102, 7.505, 4.326], [8.225, 1.224, 7.789], [8.795, 7.199, 7.602], [0.548, 1.512, 7.684], [5.257, 8.218, 6.85], [1.584, 4.042, 9.339], [8.69, 8.038, 1.613], [1.039, 7.481, 8.115], [3.124, 6.785, 6.554], [5.577, 0.819, 9.206], [9.445, 3.079, 9.305], [2.881, 2.653, 2.014], [1.913, 6.403, 0.538], [6.187, 7.225, 1.776], [9.714, 5.708, 9.73], [8.02, 8.229, 4.274], [0.642, 1.19, 4.665], [5.698, 9.538, 4.452], [10.062, 9.084, 6.367], [0.341, 4.066, 1.27], [7.527, 7.174, 9.8], [5.264, 4.007, 2.859], [5.799, 3.26, 8.176], [9.399, 2.396, 2.93], [7.531, 5.012, 8.395], [5.67, 1.007, 6.363], [0.1, 7.396, 3.233]], "Si": [[7.206, 7.988, 0.838], [10.273, 7.603, 6.969], [5.977, 4.784, 8.834], [4.772, 2.103, 8.695], [8.432, 6.254, 8.863], [0.939, 0.027, 0.319], [9.542, 1.558, 8.657], [9.114, 8.476, 3.168], [3.396, 6.231, 5.049], [5.92, 0.512, 0.489], [0.12, 4.195, 9.952], [4.289, 7.172, 7.669], [9.495, 3.949, 2.458], [4.087, 1.156, 6.064], [5.682, 4.565, 4.357], [0.483, 6.132, 4.262], [9.503, 1.115, 3.93]]}}, "run_times": ["a learned potential's quench at 7 K/ps in LAMMPS, 4 melts to a run, 4 runs (398 to 401 atoms): 4,650 to 4,808 s each on 4 vCPUs (AMD EPYC).", "a learned potential's quench of 6 small cells in LAMMPS (80 atoms): 355 s on 4 vCPUs (AMD EPYC).", "r²SCAN relaxation, 6 runs (80 to 82 atoms): 48 to 117 s each on 16 vCPUs (Intel Xeon).", "r²SCAN single point, 6 runs (80 to 82 atoms): 7 to 21 s each on 16 vCPUs (AMD EPYC, Intel Xeon).", "HSE06 single point, 6 runs (80 to 82 atoms): 11 to 25 s each on 16 vCPUs (AMD EPYC, Intel Xeon)."]}